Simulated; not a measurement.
{"formula": "Fr8I3Br4", "space_group": "C2/m", "property": "magnetic ground state among collinear orders", "method": {"name": "r²SCAN+rVV10", "program": "dft", "known_error": "On oxides and halides that come out as metals without a U in our tests, it told rightly whether a magnet has a net moment or is an antiferromagnet in 25 of 44, and gave moments to 32 of 38 that have no magnetic order."}, "notes": ["The values with spin–orbit coupling rest on a further run, with no atom moved and the spins started along c. All the others leave it out.", "The polarisation is averaged over about 0.1 eV.", "Nearly all the compounds of Fr from which the hull is built are copies of like elements' compounds, so a missing competing phase is likelier than usual.", "Without a U, r²SCAN+rVV10 can turn an insulating oxide or halide with moments into a metal.", "r²SCAN+rVV10 can give a metal moments that are too large, or that the real one lacks, and can choose the wrong order."], "caution": "Some of these results are doubtful; see the notes after them.", "values": {"magnetic_order": "ferromagnetic", "kind_of_order_is_decided_in_this_method": false, "net_moment_μB_per_formula_unit": 0.98, "magnetisation_T": 0.013, "spin_polarisation_at_fermi_level_percent": 87, "with_spin_orbit": {"net_spin_moment_μB_per_formula_unit": 0.92}, "without_it_on_the_same_k_points": {"net_spin_moment_μB_per_formula_unit": 0.93}, "list_of_orders": [{"order": "parallel spins", "energy_meV_per_magnetic_atom": 0}, {"order": "no moments", "energy_meV_per_magnetic_atom": 17.2}]}, "structure": {"cell": {"a": 15.187, "b": 15.193, "c": 10.751, "beta": 134.99}, "sites": [["Fr", "4g", 0, 0.2562, 0], ["Fr", "4h", 0, 0.2535, 0.5], ["Fr", "4i", 0.2587, 0, 0.5116], ["Fr", "4i", 0.2607, 0, 0.0086], ["I", "2a", 0, 0, 0], ["I", "4e", 0.25, 0.25, 0], ["Br", "2b", 0, 0.5, 0], ["Br", "2d", 0, 0.5, 0.5], ["Br", "4f", 0.25, 0.25, 0.5]], "relaxed_in": "r²SCAN+rVV10", "starting_structure": "a guess, made by putting other elements into another crystal's structure, with its cell estimated from like compounds, by learned potentials and a fit to DFT's volumes"}, "ground_state": {"method": "r²SCAN+rVV10", "program": "dft", "energy_above_hull_meV_per_atom": 78}, "notes_on_the_results": {"notes": ["By their coarse meshes of k-points, the list's energies can be several meV off.", "One spin's valence bands overlap the other's conduction bands, or nearly do, so the crystal isn't a half-metal. For that and for its polarisation, the Fermi level is found with no smearing, since smearing would put it beyond both of those edges.", "The magnetic order is undecided, since a rougher run with opposed spins, which are slight within the atomic spheres, ended near or below parallel spins and wasn't followed up. The values are for the lowest of the other states. The moment lies between the atoms.", "No state is clearly lower than this one, of those found from eight collinear starts. The list's distances and energies, per magnetic atom, are from rougher runs with fewer k-points, on the structure relaxed from parallel spins. With the two compared states relaxed and with the full k-points, the best other state lies 16.5 meV per magnetic atom higher. Most of the moment lies outside the spheres of the atoms that count as magnetic, so these energies aren't couplings between those atoms' spins. One rougher run, whose opposed spins are slight within the atomic spheres, ended 1.9 meV per magnetic atom below parallel spins, and isn't counted among the other states. So parallel spins may lead by less or not at all. The atoms that count as magnetic here are 3/4 of the Fr and 1/4 of the Br.", "The majority spin has a gap of 0.90 eV, with the Fermi level within 0.05 eV of its lower edge."]}}